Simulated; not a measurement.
{"formula": "CaBi4Ti4O15", "space_group": "Cmc2_1", "property": "Bader charges", "method": {"name": "r²SCAN, with Bader's analysis of the density", "program": "our DFT code", "known_error": "In our tests on over 100 crystals, our DFT code's and VASP's mean charges of an element differed by 0.01 e in the median, and by about 0.3 e at most, in perchlorates, where our DFT code's match a calculation with all the electrons."}, "notes": ["Sites are numbered by element in the order of the structure's list, and are given only where an element's atoms differ by 0.05 e or more.", "A Bader charge is not an oxidation state: in a salt it's usually smaller, and in an alloy it also counts how the atoms share the space.", "Our own script averages the atoms' charges, and gives any maximum of the density on a bond between two like atoms of a non-metal or metalloid to those atoms.", "The values leave out spin–orbit coupling.", "The remaining notes are on the crystal's structure and ground state.", "With spin–orbit coupling a gap in r²SCAN is usually too narrow, so it needn't be nearer the real one than the gap without."], "caution": "The crystal's structure or ground state is in some doubt; see the notes after the results.", "structure": {"cell": {"a": 40.844, "b": 5.415, "c": 5.464}, "sites": [["Ca", "4a", 0, 0.2398, -0.0003], ["Bi", "8b", 0.1012, 0.2452, 0.0219], ["Bi", "8b", 0.2188, 0.2723, 0.0447], ["Ti", "8b", 0.046, 0.2549, 0.4756], ["Ti", "8b", 0.1511, 0.2508, 0.4742], ["O", "4a", 0, 0.3292, 0.4262], ["O", "8b", 0.0385, 0.0395, 0.7285], ["O", "8b", 0.0528, 0.4534, 0.1484], ["O", "8b", 0.0934, 0.1864, 0.4277], ["O", "8b", 0.1369, 0.4862, 0.7195], ["O", "8b", 0.1467, 0.0318, 0.1765], ["O", "8b", 0.1936, 0.3063, 0.4648], ["O", "8b", 0.2501, 0.4895, 0.7676]], "relaxed_in": "r²SCAN", "starting_structure": "a guess, made by putting other elements into another crystal's structure, and relaxing or resizing it with learned potentials"}, "values": {"mean_charges_e": {"Ca": 1.61, "Bi": 1.99, "Ti": 2.31, "O": -1.25}, "charges_of_unlike_sites_e": {"O1": -1.3, "O2": -1.28, "O3": -1.27, "O4": -1.29, "O5": -1.27, "O6": -1.25, "O7": -1.18, "O8": -1.23}, "mean_basin_volumes_Å3": {"Ca": 11.2, "Bi": 17.8, "Ti": 7.0, "O": 12.8}}, "ground_state": {"method": "r²SCAN", "program": "our DFT code", "energy_above_hull_meV_per_atom": 0, "magnetic_order": "none"}, "notes_on_the_results": {"notes": ["The remaining notes are on the crystal's structure and ground state.", "The ground state's band edges weren't searched for again with spin–orbit coupling, so its gap with that may be too wide.", "Without spin–orbit coupling, a wide gap in r²SCAN of an oxide of Bi is typically within about 10% of the measured edge of absorption."]}, "run_times": {"this_property": ["Our DFT code, r²SCAN single point with Bader charges (48 atoms, 100 k-points): 66 s on 16 vCPUs (AMD EPYC)."]}}